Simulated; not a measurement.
{"material": "Fm-3m La(100) on I4₁/a SrZnF₄(001)", "family": "metals on semiconductors and insulators", "design": {"substrate": "SrZnF4", "film": "La Fm-3m", "fit": 1}, "method": "One abrupt interface between two stoichiometric slabs in vacuum, at 0 K, with the film strained to the substrate. Each crystal was relaxed beforehand in r²SCAN+rVV10 in VASP. The learned potential PET-MAD ranked its faces and endings, and with D3 chose the arrangement, and but for a ferromagnet set the film's thinning and inner displacements and each slab's far face, which DFT holds as they are. r²SCAN+rVV10 in our DFT code (PAW, 480 eV, dipole correction) relaxed up to 6 Å on each side of the interface, and the same atoms of each slab alone, for up to three pairs of endings. The values are those of the pair with the highest work of separation less what its two cuts cost in the potential. Band edges are those of the unstrained bulk crystals in HSE06, plus any spin–orbit shift from r²SCAN in VASP, lined up by the atoms' potentials in each slab's middle, and followed to the interface along any field there.", "check_against_measurements": {"summary": "The barriers were compared with published measurements on 249 pairs, whatever face was measured and with a pair's two barriers related by its measured gap, and were 0.45 eV off for electrons and 0.53 for holes (root mean square), with the largest misses on wide gaps. Their differences between two substrates under one metal beat predicting none, though for electrons only narrowly without the gaps of over 5 eV, but those between two metals on one substrate didn't: they were 0.44 eV off against 0.38, though 70% of those measured at 0.2 eV or more had the right sign. The works were compared with those of 62 pairs, mostly from liquid drops on ceramics or glass and then raised by 28% (the median by which the solid metals' calculated surface energies exceed their liquids' measured surface tensions), and were 0.76 J/m² too high on average, most of all on nitrides, SiC and diamond, and their differences were worse than predicting none (1.04 against 0.54 J/m²). The dipole is unchecked. Where two metals' barriers were calculated to differ by 0.65 eV or more, the measured difference was typically a third of that, so a ranking of metals is the calculation's, and may not hold in real contacts. The 25 electron barriers that were calculated at 0.6 eV or less, with 1.5 eV or more for holes, were 0.5 eV too low on average. About a fifth of the library was added after this comparison: most of its magnets, ordered alloys and semimetals, every crystal of over 24 atoms, and those with Pr, Nd or a noble gas. Eleven electron barriers with those metals, seven of them Cr's, were then 0.77 eV off, or 0.43 without Cr on BN, which was 2.2 eV too low. Three more were stopped unfinished.", "properties": {"electron barrier": {"bar": "missed, with an error in a change of substrate of 0.63 eV, against a bar of 0.40 and 1.31 for predicting no change", "least_change_taken_as_resolved": "0.65 eV"}, "hole barrier": {"bar": "missed, with an error in a change of substrate of 0.80 eV, against a bar of 0.40 and 1.71 for predicting no change", "least_change_taken_as_resolved": "0.8 eV"}}, "failed": {"a barrier's change between two metals on one substrate": "an error of 0.44 eV, against a bar of 0.40 and 0.38 for predicting no change", "work of separation": "an error in a change of 1.04 J/m², against a bar of 0.45 and 0.54 for predicting no change"}}, "warnings": ["Nothing tests whether the two crystals would react, or whether this interface could be grown. Other faces, endings or oxygen contents can give very different values."], "caution": "Some of these results are doubtful; see the notes after them.", "substrate": {"formula": "SrZnF4", "space_group": "I4_1/a", "lattice_lengths_A": [5.427, 5.427, 11.55], "face": "(001)", "cells_in_the_ending": 1, "outer_planes_before_relaxing": "F₂, SrZn at 1.0 Å, F₂ at 2.0 Å, F₂ at 2.9 Å", "hse06_gap_eV": 7.66, "spin_orbit_coupling_included": true, "bare_ionisation_energy_eV": 10.03, "bare_electron_affinity_eV": 2.37}, "film": {"formula": "La", "space_group": "Fm-3m", "lattice_lengths_A": [5.255, 5.255, 5.255], "face": "(100)", "cells_in_the_ending": 1, "outer_planes_before_relaxing": "La, La at 2.6 Å", "bare_work_function_eV": 2.7}, "fit": "2 cells of La(100) on 1 of SrZnF₄(001), with [010] along [100], in 29.4 Å² and 52 atoms; the film is strained by +3.3% and +3.3% in the plane and −7.0% along its normal", "values": {"electron_barrier_eV": 1.38, "hole_barrier_eV": 6.27, "work_of_separation_J_per_m2": 1.99, "shortest_distance_across_A": 2.39, "interface_dipole_eV": -1.05}, "standard_errors": {}, "definitions": {"electron_barrier_eV": "The substrate's conduction edge less the Fermi level.", "hole_barrier_eV": "The Fermi level less the substrate's valence edge.", "work_of_separation_J_per_m2": "The energy to part the interface into two relaxed slabs, with the film still strained.", "shortest_distance_across_A": "The shortest distance between an atom of the substrate and one of the film.", "interface_dipole_eV": "How far joining raises the film's levels against the substrate's, from where a common vacuum level puts them."}, "search": ["the learned potential PET-MAD, with D3's dispersion, relaxed 32 placings, and has a work of separation of 1.94 J/m² for this one", "SrZnF₄ ends, before relaxing and in one cell of its face, in F₂, SrZn at 1.0 Å, F₂ at 2.0 Å, F₂ at 2.9 Å"], "other_endings": [], "bonding": "shortest distance across 2.39 Å (La–F, the film's atom first); contacts within 1.17 times their covalent radii and 0.7 Å of both atoms' shortest: La–F 30.6 per nm² at 2.39–3.03 Å, La–Zn 3.4 per nm² at 2.87 Å", "structure": {"cell_A": [[5.427, 0.0, 0.0], [0.0, 5.427, 0.0], [0.0, 0.0, 44.8]], "symbols": "F F Sr Zn F F F F Sr Zn F F F F Sr Zn F F F F Sr Zn F F F F Sr Zn F F F F Sr Zn F F F F Sr Zn F F La La La La La La La La La La", "substrate_atoms": 42, "positions_from_the_learned_potential_A": [[1.06, 4.15, 7.11], [4.37, 1.28, 7.11], [2.71, 2.71, 8.06], [5.43, 5.43, 8.01], [4.06, 4.49, 9.02], [1.38, 0.93, 9.01], [1.4, 3.59, 9.98], [4.04, 1.83, 9.98], [2.71, 5.42, 10.94], [5.43, 2.71, 10.95], [4.53, 4.09, 11.94], [0.9, 1.33, 11.94], [3.62, 1.35, 12.84], [1.8, 4.08, 12.84], [0.0, 0.0, 13.84], [2.71, 2.71, 13.84], [1.35, 1.8, 14.85], [4.08, 3.62, 14.85], [4.08, 0.91, 15.73], [1.35, 4.52, 15.73], [0.0, 2.71, 16.73], [2.71, 0.0, 16.73], [1.8, 1.37, 17.73], [3.62, 4.06, 17.73], [0.91, 4.06, 18.62], [4.52, 1.37, 18.62], [2.71, 2.71, 19.62], [0.0, 0.0, 19.62], [4.06, 4.52, 20.62], [1.37, 0.91, 20.62], [1.56, 3.51, 21.78], [4.05, 1.73, 21.46], [2.8, 0.01, 22.51], [0.07, 2.52, 22.36], [4.57, 3.87, 23.43], [0.73, 1.03, 23.42], [3.4, 0.99, 24.7], [1.89, 3.9, 25.89], [5.34, 5.12, 25.29], [2.34, 1.78, 26.43], [0.27, 4.95, 28.4], [4.38, 3.48, 26.77], [0.07, 2.06, 37.69], [0.08, 4.78, 35.42], [0.08, 2.08, 32.87], [0.07, 4.73, 31.07], [5.38, 2.06, 28.49], [2.79, 4.78, 37.69], [2.79, 2.07, 35.42], [2.8, 4.8, 32.87], [3.08, 2.15, 30.6], [2.75, 4.66, 28.17]], "relaxed_positions_A": [[1.06, 4.15, 7.11], [4.37, 1.28, 7.11], [2.71, 2.71, 8.06], [5.43, 5.43, 8.01], [4.06, 4.49, 9.02], [1.38, 0.93, 9.01], [1.4, 3.59, 9.98], [4.04, 1.83, 9.98], [2.71, 5.42, 10.94], [5.43, 2.71, 10.95], [4.53, 4.09, 11.94], [0.9, 1.33, 11.94], [3.62, 1.35, 12.84], [1.8, 4.08, 12.84], [0.0, 0.0, 13.84], [2.71, 2.71, 13.84], [1.35, 1.8, 14.85], [4.08, 3.62, 14.85], [4.08, 0.91, 15.73], [1.35, 4.52, 15.73], [0.0, 2.71, 16.73], [2.71, 0.0, 16.73], [1.8, 1.37, 17.73], [3.62, 4.06, 17.73], [0.91, 4.06, 18.62], [4.52, 1.37, 18.62], [2.71, 2.71, 19.62], [0.0, 0.0, 19.62], [4.06, 4.52, 20.62], [1.37, 0.91, 20.62], [1.42, 3.53, 21.78], [4.19, 1.79, 21.34], [2.81, 0.08, 22.44], [-0.1, 2.61, 22.69], [4.7, 4.27, 23.58], [1.08, 1.29, 23.6], [3.94, 1.63, 23.96], [1.15, 4.44, 27.03], [5.24, 5.76, 25.41], [2.54, 2.31, 26.89], [-0.16, 5.95, 28.97], [3.94, 4.42, 27.03], [-0.18, 2.79, 38.81], [-0.17, 5.51, 36.54], [-0.17, 2.81, 33.99], [-0.18, 5.44, 31.43], [5.25, 2.95, 28.53], [2.54, 5.5, 38.81], [2.54, 2.79, 36.54], [2.54, 5.52, 33.99], [2.55, 2.96, 31.47], [2.54, 5.48, 28.66]], "largest_force_eV_per_A": 0.058}, "notes_on_the_results": {"known_limit": "The crystals have begun to react or mix, which the values include, where atoms have lost at least half of their shortest bonds to their own crystal and are bonded to the other: 3 F of SrZnF₄ (from Zn to La) and 1 Zn of SrZnF₄ (from F to La). Against measurements of liquid metals on crystals with a gap, this method's works of separation did worse than predicting no change. They are those of ideal, clean faces, and can be many times the measured ones, above all on diamond, SiC and nitrides. Our DFT code often warns that a k-mesh, which is shifted off Γ, lacks the crystal's symmetry. For 107 bulk crystals with that warning, the HSE06 gaps were within 0.1 eV of VASP's. Its effect on the slabs is untested.", "warnings": ["The interface has rearranged, moving an atom of F in SrZnF₄ by 3.2 Å. The work includes that, and another search could end elsewhere."]}, "run_times": ["structure search with the learned potential PET-MAD and D3 (52 atoms): 139 s on 16 vCPUs (AMD EPYC).", "r²SCAN+rVV10 potentials and edges of a bulk crystal in our DFT code (12 atoms): 11 s on 16 vCPUs (Intel Xeon).", "HSE06 band edges of a bulk crystal in our DFT code (12 atoms): 19 s on 16 vCPUs (AMD EPYC).", "r²SCAN+rVV10 relaxation of a slab in our DFT code, 2 runs (42 to 52 atoms): 22 to 315 s each on 16 vCPUs (AMD EPYC).", "r²SCAN+rVV10 single point of a slab in our DFT code, 2 runs (42 to 52 atoms): 53 to 83 s each on 16 vCPUs (Intel Xeon).", "r²SCAN+rVV10 relaxation of a slab in our DFT code (10 atoms): 61 s on 16 vCPUs (AMD EPYC).", "r²SCAN+rVV10 single point of a slab in our DFT code (10 atoms): 28 s on 16 vCPUs (AMD EPYC)."]}